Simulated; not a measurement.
{"property": "nucleation of a metal on a surface: a small cluster, flat against heaped", "metal": "In", "atoms": 2, "substrate": "Ru(0001), with a quarter layer of O in hcp hollows (2×2)", "series": ["In clusters on Ru(0001), with a quarter layer of O in hcp hollows (2×2), by the number of atoms", "Clusters of 2 atoms on Ru(0001), with a quarter layer of O in hcp hollows (2×2), by the metal", "Clusters of 2 In atoms, by the substrate"], "slab": "The slab was cut from the bulk crystal, with 4 atomic layers. The lowest 2 are held at the bulk's places. Its cell has 68 atoms.", "method": "Plane-wave PAW DFT, with a dipole correction, a 3×3 k-mesh and 0.15 eV of Gaussian smearing, from which the energies are extrapolated to none. r²SCAN+rVV10 (cutoff 570 eV) chose the structures. RPBE (510 eV) and PBEsol (510 eV) relaxed those again wherever they give a value, with no wider search. All are on r²SCAN+rVV10's lattice. In the DFT code each final energy had a search for lower electronic states with collinear spins, which doesn't try every magnetic order. There is no spin–orbit, zero-point or thermal term, and no vibrations were calculated. The free atom is in each method's lowest state, which needn't be the real atom's.", "search": "The learned potentials PET-MAD-S v1.6.0 and PET-OMat-S v1.0.0 (with D3) and a third one relaxed 350 random, grown and altered starts, and any that split or came within 4.3 Å of its periodic image was dropped. r²SCAN+rVV10 at 450 eV on a 2×2 k-mesh shifted off Γ began to relax 9 of their low structures, and went on with 5, of which 2 had the full settings. A potential also chose some of the relaxations' steps, but every structure here ends on DFT's own forces (at most 0.06 eV/Å, or 0.08 in the other relaxed methods).", "definitions": "A cluster is heaped if an atom sits on top of others, or stands over 1.2 Å above one and clearly further from the slab, so an upright one counts. Any other is called flat, and can be tilted, puckered or even three-dimensional. Either may be a saddle. One under which a bond of the slab has parted counts apart, as reacted. Reactions, alloying and defects weren't searched for. But for their difference, the energies are of the lower of flat and heaped, and a positive binding is a gain.", "known_errors": "This method missed our own marks against measurements. In r²SCAN+rVV10, dimers' binding on metals had a median error of 47% (0.09 eV; always guessing the measured median gives 34%), too strong in 6 of 14, with the right sign in 10 of 11 changes over 0.1 eV. Lone atoms' binding, nearly all on metals, had a median error of 26% (0.53 eV; always guessing the measured median gives 15%), too strong in 21 of 26, with the right sign in 48 of 62 changes over 0.1 eV. Whether the flat cluster of six is the lower gave the observed wetting in 50 of 59 pairs, and wrongly said 'wets' in 9 and 'does not wet' in 0, while guessing that metals alone are wetted gets 50. No nitride, silica or passivated face was among these. A search of twice the effort from another seed, on 25 random pairs of this sort, ended over 0.1 eV lower for 8 of 129 structures and as much higher for 1 (by at most 1.2 eV, or 11% of that one's binding against free atoms). It found 6 forms that the first hadn't, and missed 3. With a denser mesh (and a metal one layer thicker) or a wider sheet, the binding per atom of 12 clusters of four against free atoms moved by at most 0.09 eV (2%). Heaped less flat moved by at most 0.11 eV (10% of its mean size), but for one case whose new search missed the lowest heap, by 2.0 eV.", "doubts": ["Some of these results are doubtful; see the notes after them."], "energies_eV": {"binding per atom, against lone adatoms": {"r²SCAN+rVV10": 0.08, "RPBE": -0.01, "PBEsol": 0.11}, "binding of the last atom, against a lone adatom": {"r²SCAN+rVV10": 0.16, "RPBE": -0.01, "PBEsol": 0.21}, "binding per atom, against free atoms": {"r²SCAN+rVV10": 3.22, "RPBE": 2.37, "PBEsol": 3.21}}, "agreement_on_the_sign": {"binding per atom, against lone adatoms": "too close to tell, as a value is within 0.04 eV of zero"}, "forms_not_found": {"heaped": "Of the heaped structures that r²SCAN+rVV10 followed, 1 became flat."}, "structures_in_r²SCAN+rVV10": {"surface_cell_ang": [[10.79, 0.0], [-5.39, 9.34]], "flat": {"shape": "a line", "raised_atoms": 0, "distances_between_neighbours_ang": [3.14], "each_atom's_nearest_in_the_slab_ang": ["Ru 2.73, O 2.74, Ru 2.89, Ru 3.14", "Ru 2.73, O 2.78, Ru 2.88, Ru 3.10"], "heights_over_the_clean_slab's_highest_atom_but_H_ang": [1.26, 1.25], "largest_move_of_a_slab_atom_but_H_ang": 0.11, "bader_charge_e": 0.88, "atoms'_Hirshfeld_moments_muB": [0.0, 0.0], "moment_of_the_cell_muB": 0.0, "work_function_eV": 4.65, "binding_within_the_cluster_lifted_off_and_frozen_eV": 1.4, "binding_of_that_frozen_cluster_to_the_slab_eV": 5.04, "distance_to_its_periodic_image_ang": 7.7, "atoms_from_its_middle_ang": ["In 0.81 -1.34 0.01", "In -0.81 1.34 -0.01"], "nearest_slab_atoms_ang": ["Ru -1.08 2.50 -2.47", "Ru 1.62 -2.18 -2.47", "O 1.68 0.97 -1.18", "Ru 0.23 0.13 -2.41", "Ru -2.37 0.11 -2.38", "Ru -1.09 -2.10 -2.38", "O -3.80 0.93 -1.23", "O -1.10 -3.75 -1.24"]}}, "lone_adatom": {"binding_against_the_free_atom_eV": {"r²SCAN+rVV10": 3.14, "RPBE": 2.38, "PBEsol": 3.1}, "in_r²SCAN+rVV10": {"each_atom's_nearest_in_the_slab_ang": ["O 2.43, Ru 2.78"], "heights_over_the_clean_slab's_highest_atom_but_H_ang": [1.34], "largest_move_of_a_slab_atom_but_H_ang": 0.09, "bader_charge_e": 0.57, "atoms'_Hirshfeld_moments_muB": [0.0], "moment_of_the_cell_muB": 0.0, "work_function_eV": 4.79}}, "free_atom's_unpaired_electrons": {"r²SCAN+rVV10": 1.0, "RPBE": 1.0, "PBEsol": 1.0}, "clean_slab_in_r²SCAN+rVV10": {"work_function_eV": 5.3}, "notes_on_the_results": {"doubts": ["The clean slab is magnetic in r²SCAN+rVV10, which may be an artefact, and the energies there include whatever of that magnetism the metal quenches."]}, "run_times": ["relaxations with a learned potential, and not DFT, 5 runs (69 to 70 atoms): 1 to 11 s each on one shared H100.", "search for a cluster's structures on the learned potential PET-MAD-S v1.6.0, 2 runs (69 to 70 atoms): 147 to 237 s each on 8 vCPUs (AMD EPYC, Intel Xeon).", "search for a cluster's structures on the learned potential PET-OMat-S v1.0.0, 2 runs (69 to 70 atoms): 76 to 193 s each on 8 vCPUs (AMD EPYC, Intel Xeon).", "r²SCAN+rVV10 points of a first look at a cluster, in the DFT code, 10 runs (69 to 70 atoms): 81 to 463 s each on 8 vCPUs (AMD EPYC, AMD EPYC 9755, Intel Xeon).", "r²SCAN+rVV10 points of a first look at a cluster (first steps chosen on PET-MAD-S v1.6.0, corrected to them), in the DFT code, 7 runs (69 to 70 atoms): 92 to 735 s each on 8 vCPUs (AMD EPYC, AMD EPYC 9755, Intel Xeon).", "r²SCAN+rVV10 points of a first look at a cluster (first steps chosen on PET-OMat-S v1.0.0, corrected to them), in the DFT code, 8 runs (69 to 70 atoms): 79 to 1,367 s each on 8 vCPUs (AMD EPYC, AMD EPYC 9755, Intel Xeon).", "r²SCAN+rVV10 points that relax a cluster (first steps chosen on PET-OMat-S v1.0.0, corrected to them), in the DFT code, 3 runs (69 to 70 atoms): 91 to 208 s each on 8 vCPUs (AMD EPYC 9755, Intel Xeon).", "r²SCAN+rVV10 points that relax a cluster, with the search for lower states (first steps chosen on PET-OMat-S v1.0.0, corrected to them), in the DFT code, 3 runs (69 to 70 atoms): 1,978 to 5,144 s each on 16 vCPUs (AMD EPYC, Intel Xeon, Intel Xeon 6975P-C).", "r²SCAN+rVV10 points that relax a cluster, with the search for lower states, in the DFT code (70 atoms): 3,341 s on 16 vCPUs (Intel Xeon).", "RPBE points that relax a cluster, with the search for lower states (first steps chosen on PET-OMat-S v1.0.0, corrected to them), in the DFT code, 3 runs (69 to 70 atoms): 377 to 1,338 s each on 16 vCPUs (AMD EPYC, Intel Xeon).", "PBEsol points that relax a cluster, with the search for lower states (first steps chosen on PET-OMat-S v1.0.0, corrected to them), in the DFT code, 3 runs (69 to 70 atoms): 419 to 761 s each on 16 vCPUs (Intel Xeon).", "r²SCAN+rVV10 single points of a cluster lifted off its slab, with the search for lower states, in the DFT code (2 atoms): 108 s on 8 vCPUs (AMD EPYC).", "r²SCAN+rVV10 relaxation of a clean slab (68 atoms): 922 s on 16 vCPUs (AMD EPYC).", "test of whether clusters break a slab's bonds, on the learned potential PET-MAD-S v1.6.0 (72 atoms): 117 s on 4 vCPUs (Intel Xeon).", "test of whether clusters break a slab's bonds, on the learned potential PET-OMat-S v1.0.0 (72 atoms): 49 s on 4 vCPUs (Intel Xeon).", "drawing of a cluster's random starts, 14 runs (69 to 74 atoms): 2 to 4 s each on 4 vCPUs (Intel Xeon).", "r²SCAN+rVV10 points that relax a cluster, with the search for lower states (first steps chosen on PET-MAD-S v1.6.0, corrected to them), in the DFT code, 2 runs (69 atoms): 2,148 to 2,198 s each on 16 vCPUs (AMD EPYC 9755, Intel Xeon).", "RPBE relaxation of a clean slab, 2 runs (68 atoms): 31 to 399 s each on 16 vCPUs (AMD EPYC).", "PBEsol relaxation of a clean slab, 2 runs (68 atoms): 29 to 449 s each on 16 vCPUs (AMD EPYC).", "r²SCAN+rVV10 single point of a clean slab, with the search for lower states, in the DFT code (68 atoms): 1,071 s on 16 vCPUs (AMD EPYC).", "r²SCAN+rVV10 states of a free atom in the DFT code (1 atoms): 224 s on 8 vCPUs (AMD EPYC).", "RPBE single point of a clean slab, with the search for lower states, in the DFT code (68 atoms): 249 s on 16 vCPUs (AMD EPYC).", "RPBE states of a free atom in the DFT code (1 atoms): 85 s on 8 vCPUs (Intel Xeon).", "PBEsol single point of a clean slab, with the search for lower states, in the DFT code (68 atoms): 247 s on 16 vCPUs (AMD EPYC).", "PBEsol states of a free atom in the DFT code (1 atoms): 118 s on 8 vCPUs (AMD EPYC)."]}